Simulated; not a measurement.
{"formula": "V6MnNi", "space_group": "Pm-3", "property": "Bader charges", "method": {"name": "r²SCAN, with Bader's analysis of the density", "program": "our DFT code", "known_error": "In our tests on over 100 crystals, our DFT code's and VASP's mean charges of an element differed by 0.01 e in the median, and by about 0.3 e at most, in perchlorates, where our DFT code's match a calculation with all the electrons."}, "notes": ["A Bader charge is not an oxidation state: in a salt it's usually smaller, and in an alloy it also counts how the atoms share the space.", "Our own script averages the atoms' charges, and gives any maximum of the density on a bond between two like atoms of a non-metal or metalloid to those atoms.", "Electrons between the atoms, as in an electride, count as an atom's unless the density has a maximum there.", "The remaining notes are on the crystal's structure and ground state.", "r²SCAN can give a metal moments that are too large, or that the real one lacks, and can choose the wrong order."], "values": {"mean_charges_e": {"V": 0.45, "Mn": -1.19, "Ni": -1.52}, "mean_basin_volumes_Å3": {"V": 11.5, "Mn": 15.9, "Ni": 16.1}}, "structure": {"cell": {"a": 4.662}, "sites": [["V", "6f", 0.2491, 0, 0.5], ["Mn", "1a", 0, 0, 0], ["Ni", "1b", 0.5, 0.5, 0.5]], "relaxed_in": "r²SCAN", "starting_structure": "a guess, made by putting other elements into another crystal's structure, and relaxing or resizing it with learned potentials"}, "ground_state": {"method": "r²SCAN", "program": "our DFT code", "energy_above_hull_meV_per_atom": 21, "magnetic_order": "ferrimagnetic"}, "run_times": {"this_property": ["Our DFT code, r²SCAN single point with Bader charges (8 atoms, 864 k-points, spin-polarised): 64 s on 4 vCPUs (AMD EPYC)."]}}